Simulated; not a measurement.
{"material": "P-1 HfZrO₄(101) [baddeleyite (-101)] on P-3m1 Ag₂BaS₂(10-11)", "family": "junctions of semiconductors and insulators", "design": {"substrate": "Ag2BaS2", "film": "HfZrO4", "fit": 1}, "method": "One abrupt interface between two stoichiometric slabs in vacuum, at 0 K, with the film strained to the substrate. Indices are on the axes of each space group's standard setting. Each crystal was relaxed beforehand in r²SCAN+rVV10 in VASP. The learned potential PET-MAD ranked its faces and endings, and with D3 chose the arrangement, and but for magnetic metals and some other magnets set the film's thinning and inner displacements and each slab's far face, which DFT holds as they are. r²SCAN+rVV10 in our DFT code (PAW, 480 eV, dipole correction) relaxed up to 6 Å on each side of the interface, and the same atoms of each slab alone, for up to three pairs of endings. The values are those of the pair with the highest work of separation less the cost of its two cuts, which is the potential's less what the bare slabs gain in DFT. Band edges are those of the unstrained bulk crystals in HSE06, plus any spin–orbit shift from r²SCAN in VASP, lined up by the atoms' potentials in each slab's middle, and followed to the interface along any field there.", "check_against_measurements": {"summary": "The valence offsets were compared with published measurements on 103 pairs, whatever face was measured, and the conduction offsets on 40, many of them derived from measured gaps. They were 0.91 and 0.93 eV off (root mean square). Half of the valence offsets were within 0.38 eV, but 19 missed by over 1 eV, and the worst by 3.9 eV. Sorted afterwards, those with a face that is said to be made neutral by a partly filled plane, or with a warning of a field, did no better than predicting no change, and those with a gap of over 6 eV were about 1.2 eV off. The work and the dipole are unchecked. About a fifth of the library was added after this comparison: most of its magnets, ordered alloys and semimetals, every crystal of over 24 atoms, and those with Pr, Nd or a noble gas.", "properties": {"valence offset": {"bar": "missed, with a mean error in a change of 0.92 eV, against a bar of 0.35 and 1.76 for predicting no change", "least_change_taken_as_resolved": "0.95 eV"}, "conduction offset": {"bar": "missed, with a mean error in a change of 0.70 eV, against a bar of 0.35 and 1.42 for predicting no change", "least_change_taken_as_resolved": "0.95 eV"}}}, "warnings": ["Under this face, HfZrO₄'s ordered cell has planes with unlike shares of Hf and Zr, where a random alloy's are alike. So its bare levels and the values belong to this ordering and ending, and needn't be the alloy's.", "HfZrO₄ is a small ordered cell, which stands for a crystal whose mixed atoms are usually disordered. Its gap and band edges may differ from a random one's by a few tenths of an eV.", "Nothing tests how far the two crystals would react in time, or whether this interface could be grown. Other faces, endings or oxygen contents can give very different values."], "caution": "Some of these results are doubtful; see the notes after them.", "substrate": {"formula": "Ag2BaS2", "space_group": "P-3m1", "lattice_lengths_A": [4.353, 4.353, 7.203], "face": "(10-11)", "cells_in_the_ending": 1, "outer_planes_before_relaxing": "Ag, BaS at 0.8 Å, S at 1.2 Å, Ag at 1.9 Å", "on_the_relaxed_bare_face": "each element's outermost atom lies at a depth of 0.0 Å for S, 0.2 Å for Ag and 0.3 Å for Ba", "hse06_gap_eV": 1.99, "r2scan_rvv10_gap_without_spin_orbit_coupling_eV": 1.36, "spin_orbit_coupling_included": true, "bare_ionisation_energy_eV": 4.83, "bare_electron_affinity_eV": 2.84}, "film": {"formula": "HfZrO4", "space_group": "P-1", "lattice_lengths_A": [5.118, 5.194, 5.295], "face": "(101)", "cells_in_the_ending": 1, "outer_planes_before_relaxing": "O, HfO at 0.7 Å, HfO at 1.1 Å, O₂ at 1.9 Å (the cut goes through a plane of O₂, and leaves it partly filled, with O)", "on_the_relaxed_bare_face": "each element's outermost atom lies at a depth of 0.0 Å for O, 0.9 Å for Hf and 2.6 Å for Zr", "note": "The lattice lengths are the unstrained crystal's, and the bare levels the strained film's.", "hse06_gap_eV": 5.37, "r2scan_rvv10_gap_without_spin_orbit_coupling_eV": 4.29, "spin_orbit_coupling_included": true, "bare_ionisation_energy_eV": 7.53, "bare_electron_affinity_eV": 2.16}, "fit": "2 cells of HfZrO₄(101) on 2 of Ag₂BaS₂(10-11), with [11-1] along [2-1-1-3], in 70.8 Å² and 190 atoms; the film is strained by +2.3% and −1.2% in the plane and −0.6% along its normal", "values": {"valence_offset_eV": -1.73, "conduction_offset_eV": 1.65, "work_of_separation_J_per_m2": 0.87, "shortest_distance_across_A": 2.42, "interface_dipole_eV": 0.96, "alignment": "straddling (type I), with the lower conduction edge in Ag₂BaS₂ and the higher valence edge in Ag₂BaS₂"}, "standard_errors": {"work_of_separation_J_per_m2": 0.01, "valence_offset_eV": 0.01, "conduction_offset_eV": 0.01, "interface_dipole_eV": 0.02}, "definitions": {"valence_offset_eV": "The film's valence edge less the substrate's.", "conduction_offset_eV": "The film's conduction edge less the substrate's.", "work_of_separation_J_per_m2": "The energy to part the interface into two relaxed slabs, with the film still strained.", "shortest_distance_across_A": "The shortest distance between an atom of the substrate and one of the film.", "interface_dipole_eV": "How far joining raises the film's levels against the substrate's, from where a common vacuum level puts them.", "standard_errors": "Rough allowances for tied endings, a field in a slab, charge in r²SCAN's bands or a semimetal's gap on the k-mesh. They aren't statistical, and leave out the method's own error."}, "search": ["the learned potential PET-MAD, with D3's dispersion, relaxed 32 placings of 2 pairs of endings, and has a work of separation of 0.91 J/m² for this one", "Ag₂BaS₂ ends, before relaxing and in one cell of its face, in Ag, BaS at 0.8 Å, S at 1.2 Å, Ag at 1.9 Å", "HfZrO₄ ends, before relaxing and in one cell of its face, in O, HfO at 0.7 Å, HfO at 1.1 Å, O₂ at 1.9 Å (the cut goes through a plane of O₂, and leaves it partly filled, with O)", "HfZrO₄'s indices are on its ordered cell's axes, and its (101) is the (-101) face of its parent baddeleyite"], "other_endings": ["in the same DFT with HfZrO₄ ending in O, ZrO at 0.7 Å, ZrO at 1.1 Å, O₂ at 1.9 Å (the cut goes through a plane of O₂, and leaves it partly filled, with O), which ranks 0.02 J/m² behind: valence offset −1.75 eV, conduction offset +1.63 eV, dipole +0.92 eV and work of separation 0.86 J/m², with a bare ionisation energy of 7.50 eV for HfZrO₄ and O–Ag nearest across (its joined cell's furthest atom, of Ag, moved 1.05 Å)", "another pair of endings ties with the first, in this ranking or in the potential's alone, so its values could have come first"], "bonding": "shortest distance across 2.42 Å (O–Ba, the film's atom first); contacts within 1.17 times their covalent radii and 0.7 Å of both atoms' shortest: O–Ba 5.7 per nm² at 2.42–3.27 Å, Hf–S 4.2 per nm² at 2.66–2.94 Å, Hf–Ag 2.8 per nm² at 3.26–3.41 Å", "structure": {"cell_A": [[2.176, 8.13, 0.0], [-8.705, 0.0, 0.0], [0.0, 0.0, 56.0]], "symbols": "Ag S Ba S Ag Ag S Ba S Ag Ag S Ba S Ag Ag S Ba S Ag Ag S Ba S Ag Ag S Ba S Ag Ag S Ba S Ag Ag S Ba S Ag Ag S Ba S Ag Ag S Ba S Ag Ag S Ba S Ag Ag S Ba S Ag Ag S Ba S Ag Ag S Ba S Ag O Zr O O Zr O O Hf O O Hf O O Zr O O Zr O O Hf O O Hf O O Zr O O Zr O O Hf O O Hf O O Zr O O Zr O O Hf O O Hf O O Zr O O Zr O O Hf O O Hf O O Zr O O Zr O O Hf O O Hf O O Zr O O Zr O O Hf O O Hf O O Zr O O Zr O O Hf O O Hf O O Zr O O Zr O O Hf O O Hf O O Zr O O Zr O O Hf O O Hf O", "substrate_atoms": 70, "positions_from_the_learned_potential_A": [[-4.35, 2.37, 7.14], [-2.18, 3.65, 6.95], [-4.35, 5.8, 7.21], [-2.18, 7.98, 7.58], [-2.18, 1.09, 8.46], [-2.18, 3.97, 9.55], [-4.35, 5.31, 10.33], [-2.18, 7.5, 10.66], [-2.18, 1.63, 10.96], [-4.35, 2.96, 11.63], [-4.35, 5.7, 13.03], [-2.18, 7.05, 13.74], [-2.18, 1.14, 14.0], [-4.35, 3.35, 14.26], [-2.18, 4.71, 14.97], [-2.18, 7.45, 16.37], [-2.18, 0.67, 17.08], [-4.35, 2.89, 17.34], [-2.18, 5.1, 17.6], [-4.35, 6.45, 18.31], [-2.18, 1.07, 19.71], [-4.35, 2.42, 20.42], [-2.18, 4.63, 20.68], [-4.35, 6.85, 20.94], [-4.35, 0.07, 21.65], [-4.35, 2.81, 23.05], [-2.16, 4.14, 23.73], [-4.33, 6.4, 24.0], [-4.3, 0.42, 24.37], [-2.29, 1.84, 25.19], [-2.1, 4.62, 26.26], [-4.4, 5.92, 26.96], [-2.08, 7.79, 27.94], [-2.21, 2.11, 27.85], [-4.31, 3.46, 27.46], [-0.0, 2.37, 7.14], [-6.53, 3.65, 6.95], [-0.0, 5.8, 7.21], [-6.53, 7.98, 7.58], [-6.53, 1.09, 8.46], [-6.53, 3.97, 9.55], [-0.0, 5.31, 10.33], [-6.53, 7.5, 10.66], [-6.53, 1.63, 10.96], [0.0, 2.96, 11.63], [-0.0, 5.7, 13.03], [-6.53, 7.05, 13.74], [-6.53, 1.14, 14.0], [-0.0, 3.35, 14.26], [-6.53, 4.71, 14.97], [-6.53, 7.45, 16.37], [-6.53, 0.67, 17.08], [0.0, 2.89, 17.34], [-6.53, 5.1, 17.6], [0.0, 6.45, 18.31], [-6.53, 1.07, 19.71], [0.0, 2.42, 20.42], [-6.53, 4.63, 20.68], [-0.0, 6.85, 20.94], [0.0, 0.07, 21.65], [-0.0, 2.81, 23.05], [-6.54, 4.15, 23.73], [-0.01, 6.38, 24.06], [-0.04, 0.49, 24.24], [-6.49, 1.69, 24.89], [-6.56, 4.61, 26.25], [-0.0, 5.63, 27.35], [2.07, 8.02, 27.26], [-6.34, 1.99, 27.54], [0.11, 3.12, 27.8], [-1.55, 7.99, 49.05], [0.3, 2.84, 48.06], [-1.96, 2.46, 48.14], [-3.39, 4.85, 47.92], [-5.62, 4.6, 47.72], [-6.91, 2.89, 46.78], [-0.59, 4.32, 47.06], [-2.58, 3.56, 46.48], [-3.49, 1.52, 46.24], [-4.68, 3.7, 45.98], [-5.6, 1.74, 45.71], [-2.1, 5.03, 45.09], [-1.37, 2.39, 45.09], [-2.55, 0.79, 44.34], [-4.84, 0.39, 44.22], [-6.12, 2.78, 43.94], [-2.96, 6.42, 43.88], [-4.12, 4.77, 43.19], [-3.41, 2.06, 43.0], [-5.4, 1.4, 42.4], [-0.89, 3.46, 42.23], [-2.06, 5.71, 42.01], [-3.0, 3.7, 41.84], [-4.99, 3.04, 41.24], [-4.28, 0.34, 41.04], [0.01, 2.73, 40.39], [-2.27, 2.35, 40.27], [-3.52, 4.72, 40.03], [-5.8, 4.33, 39.9], [-6.95, 2.67, 39.24], [-0.81, 4.02, 39.05], [-2.79, 3.36, 38.45], [-3.73, 1.35, 38.28], [-4.89, 3.61, 38.06], [-5.84, 1.6, 37.9], [-2.39, 5.0, 37.3], [-1.68, 2.3, 37.1], [-2.82, 0.63, 36.45], [-5.11, 0.24, 36.32], [-6.36, 2.62, 36.08], [-3.2, 6.29, 35.96], [-4.35, 4.63, 35.3], [-3.64, 1.92, 35.11], [-5.63, 1.28, 34.5], [-1.15, 3.3, 34.31], [-2.31, 5.56, 34.12], [-3.27, 3.55, 33.93], [-5.24, 2.96, 33.37], [-4.57, 0.24, 33.05], [-0.25, 2.58, 32.53], [-2.51, 2.24, 32.25], [-3.71, 4.56, 32.04], [-6.02, 4.2, 31.9], [-1.62, 6.41, 31.49], [-0.84, 3.58, 30.86], [-3.06, 3.32, 30.42], [-4.09, 1.07, 30.29], [-5.1, 3.39, 30.21], [-6.16, 1.43, 30.11], [-2.39, 4.92, 29.41], [-6.99, 3.93, 49.05], [-2.97, 6.91, 48.06], [-5.23, 6.53, 48.14], [-0.13, 0.78, 47.92], [-2.36, 0.53, 47.72], [-1.47, 6.95, 46.78], [-6.03, 0.25, 47.06], [-5.84, 7.62, 46.48], [-6.75, 5.58, 46.24], [0.76, 7.77, 45.98], [-0.16, 5.8, 45.71], [-7.54, 0.96, 45.09], [-4.64, 6.46, 45.09], [-5.82, 4.86, 44.34], [0.6, 4.46, 44.22], [-0.68, 6.84, 43.94], [0.31, 2.35, 43.88], [-0.85, 0.71, 43.19], [-6.67, 6.13, 43.0], [0.05, 5.47, 42.4], [-4.16, 7.52, 42.23], [-7.5, 1.65, 42.01], [-6.26, 7.77, 41.84], [0.45, 7.11, 41.24], [1.16, 4.41, 41.04], [-3.25, 6.8, 40.39], [-5.53, 6.41, 40.27], [-0.26, 0.66, 40.03], [-2.54, 0.27, 39.9], [-1.51, 6.73, 39.24], [-4.07, 8.09, 39.05], [-6.06, 7.43, 38.45], [-7.0, 5.42, 38.28], [0.55, 7.67, 38.06], [-0.4, 5.66, 37.9], [-7.83, 0.94, 37.3], [-4.94, 6.37, 37.1], [-6.09, 4.69, 36.45], [0.34, 4.31, 36.32], [-0.92, 6.68, 36.08], [0.06, 2.23, 35.96], [-1.09, 0.56, 35.3], [-6.91, 5.98, 35.11], [-0.19, 5.36, 34.47], [-4.37, 7.4, 34.33], [-7.75, 1.51, 34.12], [-6.52, 7.62, 33.99], [0.2, 7.03, 33.35], [0.85, 4.3, 33.04], [-3.47, 6.63, 32.52], [-5.71, 6.25, 32.46], [-0.5, 0.49, 32.13], [-2.84, 0.15, 31.86], [-7.13, 2.39, 31.49], [-4.19, 7.67, 30.93], [-6.4, 7.28, 30.73], [-7.11, 5.33, 30.42], [0.28, 7.47, 30.13], [-0.55, 5.43, 30.12], [-7.98, 0.54, 29.43]], "relaxed_positions_A": [[-4.35, 2.37, 7.14], [-2.18, 3.65, 6.95], [-4.35, 5.8, 7.21], [-2.18, 7.98, 7.58], [-2.18, 1.09, 8.46], [-2.18, 3.97, 9.55], [-4.35, 5.31, 10.33], [-2.18, 7.5, 10.66], [-2.18, 1.63, 10.96], [-4.35, 2.96, 11.63], [-4.35, 5.7, 13.03], [-2.18, 7.05, 13.74], [-2.18, 1.14, 14.0], [-4.35, 3.35, 14.26], [-2.18, 4.71, 14.97], [-2.18, 7.45, 16.37], [-2.18, 0.67, 17.08], [-4.35, 2.89, 17.34], [-2.18, 5.1, 17.6], [-4.35, 6.45, 18.31], [-2.18, 1.07, 19.71], [-4.35, 2.42, 20.42], [-2.18, 4.63, 20.68], [-4.35, 6.85, 20.94], [-4.35, 0.07, 21.65], [-4.35, 2.81, 23.05], [-2.16, 4.14, 23.75], [-4.33, 6.41, 24.0], [-4.31, 0.44, 24.39], [-2.3, 1.88, 25.18], [-2.11, 4.62, 26.28], [-4.39, 5.9, 26.98], [-2.08, 7.81, 27.92], [-2.2, 2.12, 27.89], [-4.31, 3.41, 27.41], [-0.0, 2.37, 7.14], [-6.53, 3.65, 6.95], [-0.0, 5.8, 7.21], [-6.53, 7.98, 7.58], [-6.53, 1.09, 8.46], [-6.53, 3.97, 9.55], [-0.0, 5.31, 10.33], [-6.53, 7.5, 10.66], [-6.53, 1.63, 10.96], [0.0, 2.96, 11.63], [0.0, 5.7, 13.03], [-6.53, 7.05, 13.74], [-6.53, 1.14, 14.0], [0.0, 3.35, 14.26], [-6.53, 4.71, 14.97], [-6.53, 7.45, 16.37], [-6.53, 0.67, 17.08], [0.0, 2.89, 17.34], [-6.53, 5.1, 17.6], [0.0, 6.45, 18.31], [-6.53, 1.07, 19.71], [0.0, 2.42, 20.42], [-6.53, 4.63, 20.68], [0.0, 6.85, 20.94], [0.0, 0.07, 21.65], [0.0, 2.81, 23.05], [-6.54, 4.16, 23.74], [-0.01, 6.4, 24.04], [-0.05, 0.5, 24.24], [-6.5, 1.74, 24.83], [-6.55, 4.6, 26.26], [0.0, 5.65, 27.34], [2.09, 8.02, 27.25], [-6.36, 2.01, 27.53], [0.09, 3.14, 27.71], [-1.55, 7.99, 49.05], [0.3, 2.85, 48.06], [-1.96, 2.47, 48.15], [-3.39, 4.85, 47.92], [-5.62, 4.6, 47.72], [-6.9, 2.89, 46.78], [-0.59, 4.32, 47.06], [-2.57, 3.56, 46.48], [-3.48, 1.52, 46.24], [-4.67, 3.71, 45.99], [-5.6, 1.74, 45.72], [-2.1, 5.03, 45.1], [-1.37, 2.4, 45.1], [-2.55, 0.8, 44.34], [-4.84, 0.4, 44.22], [-6.12, 2.78, 43.94], [-2.95, 6.42, 43.88], [-4.11, 4.77, 43.19], [-3.4, 2.07, 43.0], [-5.39, 1.41, 42.4], [-0.89, 3.46, 42.23], [-2.05, 5.72, 42.01], [-2.99, 3.71, 41.85], [-4.98, 3.05, 41.25], [-4.27, 0.34, 41.05], [0.02, 2.74, 40.4], [-2.26, 2.35, 40.27], [-3.52, 4.72, 40.03], [-5.8, 4.33, 39.9], [-6.95, 2.67, 39.25], [-0.8, 4.03, 39.05], [-2.79, 3.37, 38.46], [-3.73, 1.36, 38.29], [-4.89, 3.61, 38.07], [-5.83, 1.6, 37.9], [-2.38, 5.01, 37.3], [-1.67, 2.3, 37.1], [-2.82, 0.63, 36.45], [-5.1, 0.25, 36.33], [-6.36, 2.62, 36.08], [-3.2, 6.29, 35.96], [-4.35, 4.63, 35.3], [-3.64, 1.92, 35.11], [-5.63, 1.28, 34.5], [-1.15, 3.31, 34.32], [-2.3, 5.56, 34.13], [-3.27, 3.55, 33.93], [-5.24, 2.95, 33.38], [-4.56, 0.24, 33.07], [-0.25, 2.59, 32.53], [-2.5, 2.25, 32.25], [-3.71, 4.57, 32.05], [-6.02, 4.2, 31.9], [-1.63, 6.42, 31.5], [-0.85, 3.61, 30.88], [-3.05, 3.35, 30.42], [-4.1, 1.05, 30.31], [-5.09, 3.37, 30.23], [-6.16, 1.44, 30.12], [-2.39, 4.95, 29.42], [-6.99, 3.93, 49.05], [-2.96, 6.91, 48.06], [-5.22, 6.53, 48.15], [-0.12, 0.79, 47.92], [-2.36, 0.54, 47.72], [-1.46, 6.95, 46.78], [-6.03, 0.26, 47.06], [-5.84, 7.63, 46.48], [-6.75, 5.59, 46.24], [0.77, 7.77, 45.99], [-0.15, 5.81, 45.72], [-7.54, 0.97, 45.1], [-4.63, 6.46, 45.1], [-5.81, 4.86, 44.34], [0.6, 4.46, 44.22], [-0.67, 6.85, 43.94], [0.31, 2.36, 43.88], [-0.85, 0.71, 43.19], [-6.67, 6.13, 43.0], [0.05, 5.47, 42.4], [-4.15, 7.53, 42.23], [-7.49, 1.65, 42.01], [-6.26, 7.77, 41.85], [0.46, 7.11, 41.25], [1.17, 4.41, 41.05], [-3.25, 6.8, 40.4], [-5.53, 6.41, 40.27], [-0.26, 0.66, 40.03], [-2.54, 0.27, 39.9], [-1.51, 6.73, 39.25], [-4.07, 8.09, 39.05], [-6.05, 7.43, 38.46], [-6.99, 5.42, 38.29], [0.55, 7.68, 38.07], [-0.39, 5.67, 37.9], [-7.82, 0.94, 37.3], [-4.94, 6.37, 37.1], [-6.08, 4.7, 36.45], [0.34, 4.31, 36.33], [-0.92, 6.68, 36.08], [0.07, 2.23, 35.96], [-1.08, 0.56, 35.3], [-6.9, 5.99, 35.11], [-0.18, 5.36, 34.47], [-4.37, 7.4, 34.35], [-7.74, 1.51, 34.12], [-6.51, 7.62, 33.99], [0.21, 7.02, 33.36], [0.86, 4.3, 33.05], [-3.47, 6.64, 32.53], [-5.71, 6.25, 32.47], [-0.5, 0.5, 32.14], [-2.85, 0.16, 31.85], [-7.14, 2.4, 31.49], [-4.2, 7.69, 30.97], [-6.4, 7.28, 30.74], [-7.1, 5.33, 30.43], [0.29, 7.47, 30.15], [-0.54, 5.45, 30.13], [-7.97, 0.52, 29.44]], "largest_force_eV_per_A": 0.011}, "notes_on_the_results": {"warnings": ["HfZrO₄'s bare levels, and so the dipole, are those of its partly filled plane, and may be far from a real surface's. So may the line-up, where the crystals hardly bond."]}, "run_times": ["structure search with the learned potential PET-MAD and D3 (190 atoms): 319 s on 16 vCPUs (Intel Xeon).", "r²SCAN+rVV10 potentials and edges of a bulk crystal in our DFT code, 2 runs (5 to 12 atoms): 6 s each on 16 vCPUs (AMD EPYC).", "HSE06 band edges of a bulk crystal in our DFT code, 2 runs (5 to 12 atoms): 7 to 9 s each on 16 vCPUs (AMD EPYC).", "r²SCAN+rVV10 relaxation of a slab in our DFT code, 5 runs (70 to 190 atoms): 75 to 1,218 s each on 16 vCPUs (AMD EPYC).", "r²SCAN+rVV10 single point of a slab in our DFT code, 2 runs (190 atoms): 265 to 277 s each on 60 vCPUs (AMD EPYC).", "r²SCAN+rVV10 single point of a slab in our DFT code, 3 runs (70 to 120 atoms): 85 to 251 s each on 16 vCPUs (AMD EPYC)."]}